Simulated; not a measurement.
{"title": "Electromigration barriers: the Si interstitial in LaSi2", "crystal": {"formula": "LaSi2", "structure": "ThSi2 type", "space group": "I4_1/amd (141)", "r²SCAN conventional cell's edges in Å, and its angles": [4.376, 4.376, 13.696, 90.0, 90.0, 90.0]}, "method": "Plane-wave PAW DFT in our DFT code, in a periodic cell of 96 sites, at the perfect crystal's lattice at 0 K, with no spin–orbit coupling or zero-point energy. The learned potential PET-MAD proposed the starting structures, and gives none of the values. Structures and vibrations are r²SCAN's, without spin, with 0.25 eV of Gaussian smearing and k-points about 0.25 Å⁻¹ apart. Energies are single points on an interpolated mesh that is three times as fine, extrapolated from 0.15 eV of smearing to none, each with a search for lower electronic and magnetic states at 0.36 Å⁻¹. PBEsol and RPBE take those structures, scaled to their own volumes of the crystal. The smooth cutoff's middle is 360 eV in r²SCAN and 360 eV in the others. Each energy is corrected to zero pressure, by r²SCAN's stress and bulk modulus. The vibrations of the saddle of hop 1, the saddle of hop 2, the saddle of hop 4, the saddle of hop 7 and the saddle of hop 8 were run separately, in 55 minutes on an H100, and aren't among its listed runs.", "lab_check": "This method missed its lab check. The main method differed from the measured values of 12 energies of vacancies' formation and migration by 12% on average; 5 elements' activation energies of self-diffusion by 3% on average; 5 elements' diffusion coefficients at high temperatures by a factor of 6.9 on average (all too low); 7 tracers' activation energies in compounds by 27% on average (5 too high); and 4 tracers' diffusion coefficients in compounds by a factor of 110 on average (all too low). Those are in Al, Co, Cu, Mo, MoSi2, Ni2Si, Ni3Al, NiAl, TiAl and W, and we found no firm value for Ru, Rh or Ir. Only the compounds' tracers were outside our limits. Compounds were taken as exactly stoichiometric, though a slight excess of one element can move their energies by more than these misses.", "our_tests": "In r²SCAN, in five or six crystals of high symmetry, cells of over twice the size moved 24 single defects' formation energies by 2% on average (0.13 eV at most), and 10 vacancies' barriers by 2% (0.08 eV). One of those cells' 9 searches for an interstitial missed its lowest form, by 0.2 eV. Denser k-points moved such energies by under 1% on average, and prefactors by up to threefold. A second search, on another potential, repeated 20 of 20 defects' barriers, and VASP's single points differed on 13 by under 1% on average (0.04 eV at most). A search can still miss a lower form or route. ", "about": "As this defect travels it carries 1 Si atom with it. A migration barrier is the highest saddle of the lowest route found on which the defect advances without end, over the lowest form that has the same atoms, which needn't lie on that route. How much it carries depends on its number too, so the activation energy adds its formation energy, with atoms taken from or given to the bulk. That is an effective energy at 300 °C, with the chemical potentials that the bulk's single defects set at the exact composition. Rates are from classical harmonic transition-state theory, with the forms in equilibrium with each other, and are poor for barriers under about 0.15 eV. All methods use r²SCAN's vibrations of all the free atoms, in which any mode under 1.0 THz counts as that, but for a saddle's unstable one. Diffusion is that of a walk on the listed hops. A hop with no prefactor of its own takes that of r²SCAN's limiting one, and a form with no vibrations of its own takes the entropy of r²SCAN's lowest. The walk's count of parallel paths can be threefold off. The temperatures stand for a working chip, an accelerated test and the hottest step in making its wiring, at zero pressure. The current's force isn't calculated here. Lengths are in Å, volumes in Å³, charges in e and moments in μB. Bader charges are rough, and are left out where the program found their basins unstable.", "search": {"about": "The potential tried the extra atom's hops, alone and in exchange with a neighbour. The defect could have at most two further misplaced atoms or empty sites, within about 5 Å. It sought no saddle over 7 eV. r²SCAN screened the likely hops by single points, and refined the lowest routes by climbing-image elastic bands.", "on the potential": {"forms": 4, "elastic bands": 632}, "in r²SCAN": {"single points": 18, "relaxations": 7, "elastic bands": 11}}, "effective formation energy of its lowest form, eV": {"r²SCAN": 2.57, "PBEsol": 2.29, "RPBE": 2.28, "spread": "0.29 eV, or 12% of their mean size"}, "supercell": [[8.7528, -8.7528, 0.0], [-8.7528, -8.7528, 0.0], [0.0, 0.0, -13.6957]], "perfect crystal, in r²SCAN": {"Si": {"mean Bader charge": -0.72, "mean Bader volume": 21.6}, "La": {"mean Bader charge": 1.43, "mean Bader volume": 22.4}}, "forms, with energies over each method's lowest": [{"form": 1, "energy, eV": {"r²SCAN": 0.0, "PBEsol": 0.0, "RPBE": 0.0}, "in r²SCAN": {"parts": [{"part": "Si interstitial", "neighbours": {"Si": "2 at 2.38, 1 at 2.55, 2 at 2.75", "La": "2 at 2.71, 1 at 2.96"}, "Bader charge": -0.61, "Bader volume": 17.1}], "structure": {"elements, in order": "Si65La32", "positions": [[-2.1882, -8.7236, -2.2467], [-2.1881, -10.9408, -5.7133], [-2.1882, -8.7692, -4.5853], [-2.1883, -10.9409, -8.1627], [0.0442, -10.941, -9.1169], [0.0102, -13.2139, -12.5344], [0.0571, -10.9403, -11.492], [-0.0066, -13.1445, -1.1713], [2.1717, -8.7543, -2.2674], [2.155, -10.941, -5.6729], [2.1576, -8.7536, -4.5964], [2.1765, -10.941, -8.0092], [2.1716, -13.1278, -2.2675], [-6.5646, -6.5646, -5.6683], [2.1576, -13.1285, -4.5965], [-6.5647, -6.5646, -7.9991], [-4.4151, -6.4723, -9.0832], [-4.3868, -8.6676, -12.5345], [-4.433, -6.4665, -11.4414], [-4.3698, -8.7376, -1.1713], [-2.1882, -4.3587, -2.2395], [-2.1881, -6.5515, -5.6267], [-2.1882, -4.3631, -4.5664], [-2.1882, -6.4365, -7.9347], [0.0387, -6.4723, -9.0832], [0.0106, -8.6675, -12.5344], [0.0567, -6.4664, -11.4414], [-0.0066, -8.7377, -1.1712], [2.2049, -4.375, -2.2675], [2.1883, -6.5647, -5.6683], [2.2189, -4.3757, -4.5965], [2.1883, -6.5646, -7.9991], [4.3379, -6.6571, -9.0832], [4.3592, -8.7978, -12.5502], [4.3198, -6.6625, -11.4415], [4.3611, -8.7675, -1.1869], [-2.1882, -13.1584, -2.2467], [6.5647, -6.5777, -5.6265], [-2.1882, -13.1126, -4.5853], [6.5646, -6.6929, -7.9345], [4.3538, -10.9411, -9.0902], [-4.3937, -4.3314, -12.5503], [4.34, -10.941, -11.4292], [-4.3917, -4.3618, -1.187], [6.5646, -8.7707, -2.2393], [-2.1881, -2.1883, -5.674], [6.5647, -8.7663, -4.5663], [-2.1881, -2.1883, -8.0121], [0.0227, -2.1883, -9.0903], [0.0174, -4.3314, -12.5503], [0.0363, -2.1883, -11.4292], [0.0154, -4.3617, -1.187], [-6.548, -8.7544, -2.2674], [2.2215, -2.1882, -5.6729], [-6.534, -8.7536, -4.5965], [2.2, -2.1881, -8.0092], [-4.4207, -10.9412, -9.117], [4.3664, -4.4609, -12.5344], [-4.4337, -10.9404, -11.492], [4.383, -4.3918, -1.1712], [0.0385, -15.4099, -9.0833], [0.0174, -0.0451, -12.5502], [0.0566, -15.4154, -11.4415], [0.0154, -0.0148, -1.1869], [-2.1883, -10.9413, 2.9807], [-0.0246, -10.941, -3.418], [-0.0338, -13.134, -6.8683], [2.1719, -13.1318, -10.2756], [2.1547, -10.9411, -0.013], [4.3604, -10.9411, -3.43], [-6.5646, -6.5646, -0.0272], [-4.3824, -6.554, -3.4218], [-4.3428, -8.748, -6.8683], [-2.1882, -8.2704, -10.2594], [-2.1882, -6.5182, 0.0041], [0.0061, -6.5541, -3.4217], [-0.0337, -8.7481, -6.8683], [2.1722, -8.75, -10.2756], [2.1883, -6.5645, -0.0272], [4.3704, -6.5753, -3.4217], [4.3646, -8.7829, -6.817], [6.5646, -8.8181, -10.2734], [6.5646, -6.611, 0.0042], [0.006, -15.3281, -3.4216], [-4.3882, -4.3464, -6.8171], [-2.1882, -4.3112, -10.2734], [-2.1881, -2.1884, 0.0028], [0.0161, -2.1883, -3.43], [0.0119, -4.3465, -6.8171], [2.2045, -4.379, -10.2756], [2.2219, -2.1883, -0.013], [-4.3518, -10.941, -3.4179], [4.4102, -4.3812, -6.8683], [-2.1882, -13.6119, -10.2593], [0.0119, -0.03, -6.817], [-6.5485, -8.7501, -10.2756], [-2.1882, -10.9412, 0.0176]]}}}, {"form": 2, "energy, eV": {"r²SCAN": 0.6, "PBEsol": 0.94, "RPBE": 0.67}, "in r²SCAN": {"parts": [{"part": "Si interstitial", "neighbours": {"Si": "1 at 2.15, 1 at 2.24, 1 at 2.50", "La": "1 at 2.71"}}], "dumbbell": "Si and Si share Si's site, 2.15 Å apart.", "other atoms far off any site, with that distance": [["Si", 1.06]]}}, {"form": 3, "energy, eV": {"r²SCAN": 0.73, "PBEsol": 0.58, "RPBE": 0.62}, "in r²SCAN": {"parts": [{"part": "Si interstitial", "neighbours": {"Si": "1 at 2.27, 1 at 2.42, 2 at 2.54", "La": "1 at 2.78, 2 at 2.85"}}], "dumbbell": "Si and Si share Si's site, 2.27 Å apart along about ⟨010⟩.", "other atoms far off any site, with that distance": [["Si", 1.13]]}}, {"form": 4, "energy, eV": {"r²SCAN": 0.77, "PBEsol": 1.0, "RPBE": 0.82}, "in r²SCAN": {"parts": [{"part": "Si interstitial", "neighbours": {"Si": "1 at 2.17, 1 at 2.32, 1 at 2.44", "La": "1 at 2.67"}}], "dumbbell": "Si and Si share Si's site, 2.17 Å apart.", "other atoms far off any site, with that distance": [["Si", 1.08]]}}], "hops, with energies likewise": [{"hop": 1, "from form": 2, "to form": 2, "moves": ["Si goes 0.98 Å along about ⟨-112⟩", "Si goes 0.74 Å, from off the sites to Si's site", "Si goes 0.74 Å, from Si's site to off the sites"], "saddle, eV": {"r²SCAN": 0.62, "PBEsol": 0.98, "RPBE": 0.68}, "r²SCAN Vineyard prefactor from form 1, THz": 1.3}, {"hop": 2, "from form": 1, "to form": 3, "moves": ["Si goes 1.25 Å", "Si goes 1.08 Å along about ⟨100⟩, from Si's site to off the sites"], "saddle, eV": {"r²SCAN": 0.76, "PBEsol": 0.62, "RPBE": 0.66}, "r²SCAN Vineyard prefactor from form 1, THz": 15.0}, {"hop": 3, "from form": 1, "to form": 2, "moves": ["Si goes 1.59 Å"], "saddle, eV": {"r²SCAN": 0.76, "PBEsol": 0.85, "RPBE": 0.73}, "r²SCAN Vineyard prefactor from form 1, THz": 8.7}, {"hop": 4, "from form": 4, "to form": 1, "moves": ["Si goes 1.64 Å", "Si goes 1.05 Å, from off the sites to Si's site"], "saddle, eV": {"r²SCAN": 0.8, "PBEsol": 0.9, "RPBE": 0.8}, "r²SCAN Vineyard prefactor from form 1, THz": 15.0}, {"hop": 5, "from form": 2, "to form": 2, "moves": ["Si goes 1.5 Å"], "saddle, eV": {"r²SCAN": 0.73, "PBEsol": 1.14, "RPBE": 0.82}, "r²SCAN Vineyard prefactor from form 1, THz": 3.0}, {"hop": 6, "from form": 4, "to form": 2, "moves": ["Si goes 1.25 Å", "Si goes 0.94 Å, from Si's site to off the sites", "Si goes 0.88 Å along about ⟨120⟩, from off the sites to Si's site"], "saddle, eV": {"r²SCAN": 0.76, "PBEsol": 1.11, "RPBE": 0.83}, "r²SCAN Vineyard prefactor from form 1, THz": 8.4, "note": "To within 0.15 Å, its saddle is also that of hop 7, and they share its rate in the diffusion."}, {"hop": 7, "from form": 1, "to form": 2, "moves": ["Si goes 2.6 Å", "Si goes 1.05 Å, from Si's site to off the sites", "Si swings aside and back"], "saddle, eV": {"r²SCAN": 0.76, "PBEsol": 1.11, "RPBE": 0.83}, "r²SCAN Vineyard prefactor from form 1, THz": 8.4, "note": "To within 0.15 Å, its saddle is also that of hop 6, and they share its rate in the diffusion."}, {"hop": 8, "from form": 4, "to form": 2, "moves": ["Si goes 0.83 Å along about ⟨212⟩", "Si goes 0.67 Å along about ⟨111⟩"], "saddle, eV": {"r²SCAN": 0.79, "PBEsol": 1.03, "RPBE": 0.83}, "r²SCAN Vineyard prefactor from form 1, THz": 18.0}], "directions": {"in the basal plane": {"the hops in one period of r²SCAN's route, each in some orientation and sense": [6, 5, 1, 5, 1, 6], "limiting hop": {"r²SCAN": 6, "PBEsol": 2, "RPBE": 2}, "migration barrier, eV": {"r²SCAN": 0.76, "PBEsol": 0.62, "RPBE": 0.66, "spread": "0.14 eV, or 21% of their mean size"}, "form 1 isn't on this route, whose barrier from its own lowest form is, in eV": {"r²SCAN": 0.16, "PBEsol": 0.2, "RPBE": 0.17}, "activation energy, with its formation, eV": {"r²SCAN": 3.32, "PBEsol": 2.91, "RPBE": 2.93, "spread": "0.41 eV, or 14% of their mean size"}, "r²SCAN migration volume": 10.8, "rates": {"r²SCAN unstable mode, i THz": 1.3, "r²SCAN Vineyard prefactor from form 1, in the fixed cell, THz": 8.4, "prefactor with thermal expansion, as used, THz": 120.0, "prefactor in a method with another limiting hop or lowest form, from r²SCAN's vibrations of those, with thermal expansion, as used, THz": {"PBEsol": 16.0, "RPBE": 16.0}, "log10 of the passages over one such saddle each way, per second, over the number of defects in the lowest form": {"100 °C": {"r²SCAN": 3.8, "PBEsol": 4.9, "RPBE": 4.3, "spread": 1.1}, "300 °C": {"r²SCAN": 7.4, "PBEsol": 7.8, "RPBE": 7.4, "spread": 0.4}, "400 °C": {"r²SCAN": 8.4, "PBEsol": 8.6, "RPBE": 8.3, "spread": 0.3}}}, "log10 of the defect's own diffusion coefficient at 300 °C, in cm²/s": {"r²SCAN": -7.4, "PBEsol": -7.5, "RPBE": -7.4}, "limiting saddle, in r²SCAN": {"moving atoms": [{"element": "Si", "off the straight line": 0.19, "neighbours": {"Si": "1 at 2.17, 1 at 2.22, 1 at 2.66", "La": "1 at 2.69, 1 at 2.92"}}, {"element": "Si", "off the straight line": 0.07, "neighbours": {"Si": "1 at 2.22, 1 at 2.28, 1 at 2.39"}}, {"element": "Si", "off the straight line": 0.2, "neighbours": {"Si": "1 at 2.17, 1 at 2.28, 1 at 2.40", "La": "1 at 2.72"}}], "structure": {"elements, in order": "Si65La32", "positions": [[-2.2221, -10.8908, -5.6737], [-2.1743, -8.7249, -4.5775], [-2.1838, -10.9478, -8.0097], [0.0131, -10.9564, -9.0453], [0.0025, -13.1276, -12.5218], [0.0426, -10.9701, -11.3653], [-0.0049, -13.1243, -1.1694], [2.3019, -8.7084, -2.2802], [2.1815, -10.9328, -5.6507], [2.1916, -8.7298, -4.624], [2.2007, -10.9602, -7.9854], [2.1928, -13.1366, -2.2449], [-6.5761, -6.5566, -5.6696], [2.1826, -13.1234, -4.576], [-6.5768, -6.5556, -8.0045], [-4.3919, -6.5565, -9.0884], [-4.3608, -8.7732, -12.4501], [-4.3906, -6.5762, -11.4147], [-4.6722, -8.6815, -1.0454], [-2.1773, -4.3774, -2.274], [-2.2126, -6.5824, -5.6943], [-2.2092, -4.3673, -4.6137], [-2.2079, -6.5592, -8.0267], [-0.0029, -6.5609, -9.091], [-0.0096, -8.7694, -12.3227], [0.0239, -6.5499, -11.4191], [0.4083, -9.0193, -0.8513], [2.1846, -4.3711, -2.2912], [2.2873, -6.5561, -5.7653], [2.2175, -4.3521, -4.6729], [2.2082, -6.5437, -8.0734], [4.3952, -6.5623, -9.1234], [4.381, -8.7596, -12.5025], [4.3925, -6.5547, -11.452], [4.41, -8.7701, -1.1434], [-2.2015, -13.1312, -2.2492], [6.5712, -6.5498, -5.6806], [-2.1953, -13.0977, -4.5891], [6.5703, -6.5543, -8.0149], [4.3824, -10.9618, -9.0914], [-4.3473, -4.4099, -12.5264], [4.4187, -10.9581, -11.4226], [-4.3531, -4.4083, -1.1742], [6.5557, -8.7521, -2.2754], [-2.208, -2.1833, -5.6934], [6.5623, -8.7452, -4.6129], [-2.1911, -2.193, -8.0239], [-0.0084, -2.1848, -9.1184], [-0.0065, -4.3831, -12.5416], [-0.0047, -2.1983, -11.4472], [0.0044, -4.4003, -1.1882], [-6.6782, -8.7885, -2.3033], [2.1109, -2.1695, -5.7585], [-6.5668, -8.7543, -4.6391], [2.183, -2.1981, -8.0716], [-4.3678, -10.9471, -9.1105], [4.3942, -4.3682, -12.536], [-4.3839, -10.9528, -11.4399], [4.363, -4.369, -1.1758], [-0.0031, -15.2933, -9.0959], [-0.0073, -0.0009, -12.5129], [-0.0094, -15.3167, -11.4308], [-0.0312, 0.0006, -1.1531], [-1.1033, -8.1313, -2.2134], [-2.926, -9.3026, -2.3723], [-2.162, -10.9276, 0.0248], [-0.0171, -10.8752, -3.3897], [-0.007, -13.1231, -6.8158], [2.1979, -13.1381, -10.254], [2.2949, -11.0345, 0.052], [4.3885, -10.9445, -3.4192], [-6.6056, -6.5471, 0.0157], [-4.394, -6.6031, -3.4263], [-4.3993, -8.76, -6.884], [-2.1956, -8.7607, -10.2331], [-2.1777, -6.5814, 0.0209], [0.1482, -6.2698, -3.693], [0.0086, -8.7445, -6.8508], [2.2166, -8.7708, -10.2221], [2.2195, -6.5549, 0.0089], [4.3899, -6.557, -3.4368], [4.392, -8.7551, -6.8655], [6.571, -8.7505, -10.2693], [6.5673, -6.5691, -0.0027], [-0.0155, -15.317, -3.4219], [-4.3904, -4.3779, -6.8382], [-2.1835, -4.384, -10.2779], [-2.176, -2.1948, -0.0046], [-0.0243, -2.1763, -3.4448], [-0.0115, -4.3577, -6.8928], [2.1958, -4.374, -10.3009], [2.1435, -2.205, 0.0037], [-4.5841, -11.1056, -3.5472], [4.3984, -4.3713, -6.8909], [-2.1777, -13.1263, -10.2736], [-0.0155, 0.0124, -6.8685], [-6.5735, -8.7449, -10.262]]}}}, "along c": {"the hops in one period of r²SCAN's route, each in some orientation and sense": [5, 1, 5, 1, 5, 1, 5, 1], "limiting hop": {"r²SCAN": 5, "PBEsol": 7, "RPBE": 5}, "migration barrier, eV": {"r²SCAN": 0.73, "PBEsol": 1.11, "RPBE": 0.82, "spread": "0.38 eV, or 43% of their mean size"}, "form 1 isn't on this route, whose barrier from its own lowest form is, in eV": {"r²SCAN": 0.13, "PBEsol": 0.2, "RPBE": 0.15}, "activation energy, with its formation, eV": {"r²SCAN": 3.3, "PBEsol": 3.4, "RPBE": 3.1, "spread": "0.30 eV, or 9% of their mean size"}, "r²SCAN migration volume": 12.9, "rates": {"r²SCAN unstable mode, i THz": 1.5, "r²SCAN Vineyard prefactor from form 1, in the fixed cell, THz": 3.0, "prefactor with thermal expansion, as used, THz": 69.0, "prefactor in a method with another limiting hop or lowest form, from r²SCAN's vibrations of those, with thermal expansion, as used, THz": {"PBEsol": 120.0}, "log10 of the passages over one such saddle each way, per second, over the number of defects in the lowest form": {"100 °C": {"r²SCAN": 4.0, "PBEsol": -0.9, "RPBE": 2.7, "spread": 4.9}, "300 °C": {"r²SCAN": 7.4, "PBEsol": 4.3, "RPBE": 6.6, "spread": 3.1}, "400 °C": {"r²SCAN": 8.4, "PBEsol": 5.8, "RPBE": 7.7, "spread": 2.6}}}, "log10 of the defect's own diffusion coefficient at 300 °C, in cm²/s": {"r²SCAN": -7.1, "PBEsol": -10.2, "RPBE": -7.7}, "limiting saddle, in r²SCAN": {"moving atoms": [{"element": "Si", "off the straight line": 0.02, "neighbours": {"Si": "2 at 2.18", "La": "2 at 2.78"}}], "structure": {"elements, in order": "Si65La32", "positions": [[-2.1347, -10.9597, -5.7274], [-2.1405, -8.7445, -4.8141], [-2.1679, -10.9442, -8.0477], [0.0263, -10.9601, -9.0773], [-0.0155, -13.1164, -12.4929], [0.0545, -10.936, -11.3931], [-0.0217, -13.1087, -1.1564], [2.2581, -8.7242, -2.304], [2.2157, -10.9538, -5.6724], [2.1995, -8.7471, -4.6403], [2.2125, -10.9418, -8.0048], [2.182, -13.1279, -2.2458], [-6.5405, -6.5755, -5.6363], [2.2183, -13.1447, -4.5744], [-6.5693, -6.5438, -7.9701], [-4.3902, -6.5405, -9.0531], [-4.4237, -8.7444, -12.3056], [-4.4363, -6.5438, -11.3716], [-4.9189, -8.3172, -0.8137], [-2.183, -4.3898, -2.2488], [-2.1284, -6.5438, -5.7481], [-2.1704, -4.3859, -4.5911], [-2.1744, -6.5405, -8.0666], [0.0048, -6.5438, -9.1497], [-0.0174, -8.7643, -12.5216], [-0.0241, -6.5755, -11.4835], [0.1661, -8.778, -1.1623], [2.2099, -4.3561, -2.2675], [2.2612, -6.5594, -5.7334], [2.2037, -4.3637, -4.6266], [2.1962, -6.5486, -8.0572], [4.3789, -6.5625, -9.1088], [4.3737, -8.7568, -12.517], [4.3552, -6.5665, -11.4387], [4.3829, -8.7537, -1.1577], [-2.1916, -13.1154, -2.2579], [6.5858, -6.5665, -5.681], [-2.1603, -13.1426, -4.6006], [6.5622, -6.5625, -8.0109], [4.3826, -10.9578, -9.1051], [-4.3941, -4.3858, -12.5286], [4.3725, -10.9457, -11.4406], [-4.3817, -4.3897, -1.1751], [6.5581, -8.7538, -2.2663], [-2.1844, -2.193, -5.6791], [6.5673, -8.7567, -4.6027], [-2.1943, -2.205, -8.0147], [-0.0242, -2.1892, -9.1149], [-0.0301, -4.3919, -12.5453], [-0.0275, -2.201, -11.4473], [0.0061, -4.3751, -1.1782], [-6.7308, -8.778, -2.2617], [2.1337, -2.1833, -5.7265], [-6.5472, -8.7643, -4.5982], [2.1619, -2.2072, -8.0423], [-4.3967, -10.9442, -9.072], [4.3485, -4.3898, -12.5191], [-4.4298, -10.9596, -11.3923], [4.3798, -4.3626, -1.166], [-0.0079, -15.3014, -9.0624], [-0.0113, 0.0058, -12.4794], [-0.0731, -15.3122, -11.3862], [-0.0699, 0.0287, -1.1199], [-3.2826, -9.4418, -1.7117], [-1.6461, -8.3175, -2.6101], [-2.1473, -11.1106, 0.1945], [0.0346, -10.9326, -3.4509], [0.029, -13.1348, -6.8295], [2.1849, -13.1217, -10.2384], [2.1951, -10.9407, -0.0005], [4.3925, -10.94, -3.4209], [-6.7479, -6.4184, 0.0908], [-4.3045, -6.6794, -3.3895], [-4.379, -8.7455, -6.8609], [-2.1854, -8.7455, -10.2588], [-2.26, -6.6793, -0.0343], [0.1832, -6.4187, -3.5146], [0.0548, -8.7293, -6.9301], [2.1928, -8.7543, -10.2761], [2.2075, -6.5564, -0.0122], [4.4047, -6.5666, -3.4334], [4.3969, -8.7596, -6.8606], [6.5441, -8.7596, -10.2591], [6.5363, -6.5666, 0.0094], [-0.0194, -15.3091, -3.4118], [-4.3572, -4.3753, -6.8226], [-2.2074, -4.3753, -10.2971], [-2.2043, -2.1872, -0.0031], [-0.007, -2.188, -3.4235], [0.0034, -4.3689, -6.8812], [2.1592, -4.382, -10.2902], [2.1537, -2.1798, 0.0269], [-4.4171, -11.1105, -3.6185], [4.3947, -4.3858, -6.8657], [-2.2064, -13.1385, -10.254], [-0.0046, -0.0016, -6.8436], [-6.6193, -8.7293, -10.1897]]}}}}, "for reference, copper's vacancy, calculated alike": {"migration barrier, eV": {"r²SCAN": 0.81, "PBEsol": 0.82, "RPBE": 0.69}, "activation energy, with its formation, eV": {"r²SCAN": 1.96, "PBEsol": 2.07, "RPBE": 1.68}}, "doubts": ["Some of these results are doubtful; see the notes after them."], "notes_on_the_results": {"doubts": ["The potential's search left paths untried or unsettled that might be lower."]}, "run_times": ["r²SCAN relaxation of the crystal, and its stresses in each functional, in our DFT code (6 atoms): 198 s on 16 vCPUs (AMD EPYC).", "r²SCAN relaxation in our DFT code (96 atoms): 10 s on one H200.", "r²SCAN single point, with a search for lower electronic states, in our DFT code (96 atoms): 13 s on one H200.", "PBEsol single point, with a search for lower electronic states, in our DFT code (96 atoms): 12 s on one H200.", "RPBE single point, with a search for lower electronic states, in our DFT code (96 atoms): 13 s on one H200.", "r²SCAN vibrations in our DFT code, 2 runs (96 atoms): 11 to 15 s each on one H200.", "search for forms and paths on a learned potential (97 atoms): 7,485 s on 16 vCPUs (AMD EPYC).", "r²SCAN single points on proposed structures in our DFT code, 3 runs (97 atoms): 428 to 592 s each on 16 vCPUs (Intel Xeon).", "r²SCAN relaxation in our DFT code, 3 runs (97 atoms): 63 to 107 s each on 16 vCPUs (Intel Xeon, Intel Xeon 6975P-C).", "r²SCAN climbing-image elastic band in our DFT code, 9 runs (97 atoms): 21 to 29 s each on one H100.", "r²SCAN climbing-image elastic band in our DFT code, 2 runs (97 atoms): 550 to 696 s each on 16 vCPUs (Intel Xeon).", "r²SCAN relaxation in our DFT code, 4 runs (97 atoms): 9 to 15 s each on one H100.", "r²SCAN single point, with a search for lower electronic states, in our DFT code, 6 runs (97 atoms): 15 to 23 s each on one H100.", "PBEsol single point, with a search for lower electronic states, in our DFT code, 6 runs (97 atoms): 92 to 537 s each on 16 vCPUs (AMD EPYC 9R45, Intel Xeon, Intel Xeon 6975P-C).", "RPBE single point, with a search for lower electronic states, in our DFT code, 7 runs (97 atoms): 13 to 20 s each on one H100.", "PBEsol single point, with a search for lower electronic states, in our DFT code, 6 runs (97 atoms): 12 to 20 s each on one H100.", "r²SCAN single point, with a search for lower electronic states, in our DFT code, 6 runs (97 atoms): 126 to 437 s each on 16 vCPUs (AMD EPYC 9755, AMD EPYC 9R45, Intel Xeon, Intel Xeon 6975P-C, Intel Xeon Platinum 8488C).", "r²SCAN vibrations, for some of the atoms, in our DFT code, 14 runs (97 atoms): 71 to 110 s each on one H100.", "RPBE single point, with a search for lower electronic states, in our DFT code, 5 runs (97 atoms): 148 to 433 s each on 16 vCPUs (AMD EPYC 9755, Intel Xeon 6975P-C, Intel Xeon Platinum 8259CL).", "r²SCAN vibrations, for some of the atoms, in our DFT code, 7 runs (97 atoms): 2,838 to 9,349 s each on 16 vCPUs (AMD EPYC, Intel Xeon)."]}